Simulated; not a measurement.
{"formula": "V2RhAl2", "space_group": "I4/mmm", "property": "Bader charges", "method": {"name": "r²SCAN, with Bader's analysis of the density", "program": "our DFT code", "known_error": "In our tests on over 100 crystals, our DFT code's and VASP's mean charges of an element differed by 0.01 e in the median, and by about 0.3 e at most, in perchlorates, where our DFT code's match a calculation with all the electrons."}, "notes": ["A Bader charge is not an oxidation state: in a salt it's usually smaller, and in an alloy it also counts how the atoms share the space.", "Our own script averages the atoms' charges, and gives any maximum of the density on a bond between two like atoms of a non-metal or metalloid to those atoms.", "Electrons between the atoms, as in an electride, count as an atom's unless the density has a maximum there."], "values": {"mean_charges_e": {"V": 0.03, "Rh": -2.49, "Al": 1.22}, "mean_basin_volumes_Å3": {"V": 13.1, "Rh": 24.5, "Al": 8.9}}, "structure": {"cell": {"a": 3.067, "c": 14.563}, "sites": [["V", "4e", 0, 0, 0.2131], ["Rh", "2a", 0, 0, 0], ["Al", "4e", 0, 0, 0.4003]], "relaxed_in": "r²SCAN", "starting_structure": "a guess, made by putting other elements into another crystal's structure, and relaxing or resizing it with learned potentials"}, "ground_state": {"method": "r²SCAN", "program": "our DFT code", "energy_above_hull_meV_per_atom": 54, "magnetic_order": "none"}, "run_times": {"this_property": ["Our DFT code, r²SCAN single point with Bader charges (5 atoms, 1,600 k-points): 36 s on 4 vCPUs (AMD EPYC)."]}}